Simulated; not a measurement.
{"formula": "AcMg2In2", "space_group": "I4/mmm", "property": "plasma frequency and Fermi velocity", "method": {"name": "r²SCAN", "program": "The DFT code and BoltzTraP2 26.3.1", "known_error": "In our tests on 28 metals, its plasma frequencies missed the measured ones by 13% in the median and were mostly too high, most of all in the magnets Fe and FeSn, at 1.7 and 2.6 times the measured."}, "notes": ["BoltzTraP2 interpolated the bands from 338 irreducible k-points. The sums over the Fermi surface are at 300 K, without spin–orbit coupling. The plasma frequency is Drude's, unscreened. All electrons are taken to have one mean free path λ, which isn't calculated. Correlations that make electrons heavier are left out."], "caution": "The crystal's structure or ground state is in some doubt; see the notes after the results.", "structure": {"cell": {"a": 4.722, "c": 12.548}, "sites": [["Ac", "2a", 0, 0, 0], ["Mg", "4d", 0, 0.5, 0.25], ["In", "4e", 0, 0, 0.3873]], "relaxed_in": "r²SCAN", "starting_structure": "a guess, made by putting other elements into another crystal's structure, and relaxing or resizing it with learned potentials"}, "values": {"plasma_frequency_eV": 3.68, "rms_fermi_velocity_1e5_m_per_s": 6.65, "resistivity_times_mean_free_path_1e-16_ohm_m2": 26.5, "lowest_plasma_frequency_eV": 2.98, "highest_plasma_frequency_eV": 3.99, "resistivity_times_mean_free_path_along_best_axis_1e-16_ohm_m2": 24.2, "resistivity_times_mean_free_path_along_worst_axis_1e-16_ohm_m2": 32.6}, "ground_state": {"method": "r²SCAN", "program": "dft", "energy_above_hull_meV_per_atom": 0, "magnetic_order": "none"}, "notes_on_the_results": {"notes": ["The plasma frequency is 3.99 eV in the ab plane and 2.98 along c, with a root mean square of 3.68. On their own k-mesh, these sums have 0.33 states per eV and atom at the Fermi level.", "The resistivity times λ is 24.2 × 10⁻¹⁶ Ω m² in the ab plane and 32.6 along c, with a harmonic mean of 26.5.", "The remaining notes are on the crystal's structure and ground state.", "Learned potentials relaxed some other structures of this formula and put them higher, and DFT didn't calculate them, so one may still be lower."]}, "run_times": {"this_property": ["r²SCAN single point with band energies, 2 runs (5 atoms, 400 k-points): 6 s (bands at 60 k-points) and 9 s (bands at 153 k-points) on 4 vCPUs (AMD EPYC).", "r²SCAN single point with band energies, 3 runs (5 atoms, 400 k-points): from 5 s (bands at 320 k-points) to 13 s (bands at 338 k-points) on 16 vCPUs, summing to 23 s.", "BoltzTraP2, band interpolation and Boltzmann transport, 3 runs (5 atoms, 4 bands): from 7 s (60 irreducible k-points) to 10 s (338 irreducible k-points) on 4 vCPUs (AMD EPYC), summing to 24 s.", "Together these used 8.7 vCPU-minutes."]}}